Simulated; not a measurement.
{"formula": "Cs3Cu2Cl7", "space_group": "Ccce", "property": "effective masses", "method": {"name": "r²SCAN+rVV10 without spin–orbit coupling or phonons, as the bare bands' conductivity masses, averaged over each edge's carriers at 300 K", "program": "The DFT code and BoltzTraP2 26.3.1"}, "notes": ["A carrier's mass is the harmonic mean over directions.", "The distance to the next band is the least at one k-point, among the states within 0.1 eV of the edge.", "The moments are held in their order, which a real crystal may have lost at 300 K. Another order, even of nearly the same energy, can halve or double a heavy mass.", "Values are capped at 50 mₑ. A heavier mass is only rough, and the interpolation's noise can make it far too light.", "Coordinates of k are in the reciprocal axes of the conventional cell.", "The remaining notes are on the crystal's structure and ground state.", "Without a U, the gap in r²SCAN+rVV10 of a compound with moments on an open d shell can be several times too narrow.", "r²SCAN+rVV10 can choose the wrong magnetic order, or give one to a crystal that really has none."], "caution": "Some of these results are doubtful; see the notes after them.", "structure": {"origin_choice": 2, "cell": {"a": 7.273, "b": 25.672, "c": 7.273}, "sites": [["Cs", "4a", 0, 0.25, 0.25], ["Cs", "8f", 0, 0.0693, 0.25], ["Cu", "8f", 0, 0.6566, 0.25], ["Cl", "4b", 0, 0.25, 0.75], ["Cl", "8f", 0, 0.5654, 0.25], ["Cl", "16i", 0.2177, 0.1584, 0.5323]], "relaxed_in": "r²SCAN+rVV10", "starting_structure": "a guess, made by putting other elements into another crystal's structure, and relaxing or resizing it with learned potentials"}, "values": {"electron_mass_mₑ": 7.7, "electron_masses_by_direction_mₑ": {"along c": 5.1, "along a": 5.4, "along b": "over 50"}, "electron_density_of_states_mass_mₑ": 13, "effective_density_of_conduction_states_at_300_K_per_cm3": 1.1e+21, "conduction_bottom_at": "near k = (0, 1, 0.41)", "distance_to_the_next_conduction_band_of_its_spin_eV": 0.0, "hole_mass_mₑ": 1.4, "hole_masses_by_direction_mₑ": {"along a": 0.96, "along c": 0.96, "along b": "over 50"}, "hole_density_of_states_mass_mₑ": 1.9, "effective_density_of_valence_states_at_300_K_per_cm3": 6.4e+19, "valence_top_at": "zone-boundary point k = (0, 1, 0)", "distance_to_the_next_valence_band_of_its_spin_eV": 0.44}, "ground_state": {"method": "r²SCAN+rVV10", "program": "dft", "energy_above_hull_meV_per_atom": 0, "magnetic_order": "antiferromagnetic"}, "notes_on_the_results": {"notes": ["Electrons, whose edge lies at a point near k = (0, 1, 0.41): 5.06 mₑ along c, 5.42 along a and 180 along b, with a harmonic mean of 7.74. Their density-of-states mass, with all bands and valleys, is 12.8 mₑ. At the edge's own wavevector, the next band of its spin lies 0.05 eV higher. Among the states within 0.1 eV of the edge, that vertical distance falls to zero.", "Holes, whose edge lies at the zone-boundary point k = (0, 1, 0): 0.96 mₑ along a, 0.96 along c and 75 along b, with a harmonic mean of 1.43. Their density-of-states mass, with all bands and valleys, is 1.87 mₑ. At the edge's own wavevector, the next band of its spin lies 0.58 eV lower. Among the states within 0.1 eV of the edge, that vertical distance falls to about 0.44 eV.", "HSE06 puts the conduction bottom at zone-boundary point k = (0, 1, 0), so the electrons' masses may differ from these.", "The gap of these bands, 0.87 eV, is well under HSE06's, 2.60, but HSE06 can overstate the gaps of such compounds, so either may be the nearer."], "on_the_method": {"known_error": "We have no test on magnets or on bands as narrow as its electrons', whose masses depend strongly on the functional, and whose real carriers often hop as small polarons."}}, "run_times": {"this_property": ["r²SCAN+rVV10 single point with band energies, 6 runs (24 atoms, 75 k-points, spin-polarised): from 34 s (bands at 1 k-point) to 5.7 min (bands at 320 k-points) on 16 vCPUs (Intel Xeon), summing to 20 min.", "BoltzTraP2, band interpolation and Boltzmann transport (24 atoms, 8 bands, 363 irreducible k-points): 4 s on 4 vCPUs (AMD EPYC).", "Together these used 5.4 vCPU-hours."]}}